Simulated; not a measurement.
{"material": "Im-3m Li(110) on Ia-3 Lu₂O₃(110)", "family": "metals on semiconductors and insulators", "design": {"substrate": "Lu2O3", "film": "Li", "fit": 1}, "method": "One abrupt interface between two stoichiometric slabs in vacuum, at 0 K, with the film strained to the substrate. Indices are on the axes of each space group's standard setting. Each crystal was relaxed beforehand in r²SCAN+rVV10 in VASP. The learned potential PET-MAD ranked its faces and endings, and with D3 chose the arrangement, and but for magnetic metals and some other magnets set the film's thinning and inner displacements and each slab's far face, which DFT holds as they are. r²SCAN+rVV10 in our DFT code (PAW, 480 eV, dipole correction) relaxed up to 6 Å on each side of the interface, and the same atoms of each slab alone, for up to three pairs of endings. The values are those of the pair with the highest work of separation less the cost of its two cuts, which is the potential's less what the bare slabs gain in DFT. Band edges are those of the unstrained bulk crystals in HSE06, plus any spin–orbit shift from r²SCAN in VASP, lined up by the atoms' potentials in each slab's middle, and followed to the interface along any field there.", "check_against_measurements": {"summary": "The barriers were compared with published measurements on 249 pairs, whatever face was measured and with a pair's two barriers related by its measured gap, and were 0.45 eV off for electrons and 0.53 for holes (root mean square), with the largest misses on wide gaps. Their differences between two substrates under one metal beat predicting none, though for electrons only narrowly without the gaps of over 5 eV, but those between two metals on one substrate didn't: they were 0.44 eV off against 0.38, though 70% of those measured at 0.2 eV or more had the right sign. The works were compared with those of 62 pairs, mostly from liquid drops on ceramics or glass and then raised by 28% (the median by which the solid metals' calculated surface energies exceed their liquids' measured surface tensions), and were 0.76 J/m² too high on average, most of all on nitrides, SiC and diamond, and their differences were worse than predicting none (1.04 against 0.54 J/m²). The dipole is unchecked. Where two metals' barriers were calculated to differ by 0.65 eV or more, the measured difference was typically a third of that, so a ranking of metals is the calculation's, and may not hold in real contacts. The 25 electron barriers that were calculated at 0.6 eV or less, with 1.5 eV or more for holes, were 0.5 eV too low on average. About a fifth of the library was added after this comparison: most of its magnets, ordered alloys and semimetals, every crystal of over 24 atoms, and those with Pr, Nd or a noble gas. Eleven electron barriers with those metals, seven of them Cr's, were then 0.77 eV off, or 0.43 without Cr on BN, which was 2.2 eV too low. Three more were stopped unfinished.", "properties": {"electron barrier": {"bar": "missed, with an error in a change of substrate of 0.63 eV, against a bar of 0.40 and 1.31 for predicting no change", "least_change_taken_as_resolved": "0.65 eV"}, "hole barrier": {"bar": "missed, with an error in a change of substrate of 0.80 eV, against a bar of 0.40 and 1.71 for predicting no change", "least_change_taken_as_resolved": "0.8 eV"}}, "failed": {"a barrier's change between two metals on one substrate": "an error of 0.44 eV, against a bar of 0.40 and 0.38 for predicting no change", "work of separation": "an error in a change of 1.04 J/m², against a bar of 0.45 and 0.54 for predicting no change"}}, "warnings": ["The 4f electrons of Lu are held in the core, as for a trivalent atom, by pslibrary's PAW files with an added f projector that was set by agreement with VASP.", "Only those faces of Lu₂O₃ that have small cells were tried, so it may have one of lower energy.", "Nothing tests how far the two crystals would react in time, or whether this interface could be grown. Other faces, endings or oxygen contents can give very different values."], "caution": "Some of these results are doubtful; see the notes after them.", "substrate": {"formula": "Lu2O3", "space_group": "Ia-3", "face": "(110)", "cells_in_the_ending": 1, "outer_planes_before_relaxing": "LuO₃, Lu₃O₂ at 0.4 Å, O at 0.6 Å, Lu₃O₃ at 2.0 Å", "on_the_relaxed_bare_face": "each element's outermost atom lies at a depth of 0.0 Å for O and 0.2 Å for Lu", "hse06_gap_eV": 5.72, "r2scan_rvv10_gap_without_spin_orbit_coupling_eV": 4.64, "spin_orbit_coupling_included": true, "bare_ionisation_energy_eV": 6.21, "bare_electron_affinity_eV": 0.5}, "film": {"formula": "Li", "space_group": "Im-3m", "face": "(110)", "cells_in_the_ending": 1, "outer_planes_before_relaxing": "Li, Li at 2.5 Å", "note": "The lattice lengths are the unstrained crystal's, and the bare levels the strained film's.", "bare_work_function_eV": 3.37}, "fit": "9 cells of Li(110) on 1 of Lu₂O₃(110), with [1-1-5] along [1-1-1], in 74.1 Å² and 145 atoms; the film is strained by −1.8% and −1.8% in the plane and +1.2% along its normal", "values": {"electron_barrier_eV": 0.86, "hole_barrier_eV": 4.86, "work_of_separation_J_per_m2": 1.31, "shortest_distance_across_A": 1.89, "interface_dipole_eV": 2.01}, "standard_errors": {}, "definitions": {"electron_barrier_eV": "The substrate's conduction edge less the Fermi level.", "hole_barrier_eV": "The Fermi level less the substrate's valence edge.", "work_of_separation_J_per_m2": "The energy to part the interface into two relaxed slabs, with the film still strained.", "shortest_distance_across_A": "The shortest distance between an atom of the substrate and one of the film.", "interface_dipole_eV": "How far joining raises the film's levels against the substrate's, from where a common vacuum level puts them."}, "search": ["the learned potential PET-MAD, with D3's dispersion, relaxed 32 placings of 2 pairs of endings, and has a work of separation of 1.51 J/m² for this one", "Lu₂O₃ ends, before relaxing and in one cell of its face, in LuO₃, Lu₃O₂ at 0.4 Å, O at 0.6 Å, Lu₃O₃ at 2.0 Å"], "other_endings": ["in the same DFT with Lu₂O₃ ending in Lu₃O₃, LuO₃ at 0.4 Å, LuO₃ at 1.8 Å, Lu₃O₂ at 2.2 Å, which ranks 0.06 J/m² behind: electron barrier 1.16 eV, hole barrier 4.56 eV, dipole +1.92 eV and work of separation 1.26 J/m², with a bare ionisation energy of 6.00 eV for Lu₂O₃ and Li–O nearest across (its joined cell's furthest atom, of Li, moved 1.73 Å; less sure, for a rearranged joined cell)"], "bonding": "shortest distance across 1.89 Å (Li–O, the film's atom first); contacts within 1.17 times their covalent radii and 0.7 Å of both atoms' shortest: Li–O 12.1 per nm² at 1.89–2.02 Å, Li–Lu 4.0 per nm² at 3.05–3.43 Å", "structure": {"cell_A": [[8.868, 0.0, 0.0], [-2.956, 8.36, 0.0], [0.0, 0.0, 43.2]], "symbols": "Lu O O O Lu Lu O O O Lu O Lu O O Lu Lu O O Lu O Lu O O O Lu Lu O O O Lu O Lu O O Lu Lu O O Lu O Lu O O O Lu Lu O O O Lu O Lu O O Lu Lu O O Lu O Lu O O O Lu Lu O O O Lu O Lu O O Lu Lu O O Lu O Lu O O O Lu Lu O O O Lu O Lu O O Lu Lu O O Lu O Li Li Li Li Li Li Li Li Li Li Li Li Li Li Li Li Li Li Li Li Li Li Li Li Li Li Li Li Li Li Li Li Li Li Li Li Li Li Li Li Li Li Li Li Li", "substrate_atoms": 100, "positions_from_the_learned_potential_A": [[1.67, 4.94, 7.67], [5.23, 7.74, 7.6], [4.97, 0.75, 7.6], [3.8, 4.96, 7.68], [4.21, 2.81, 7.86], [-1.71, 7.02, 7.89], [6.28, 3.16, 7.99], [1.95, 2.93, 7.94], [-0.44, 5.33, 7.77], [7.05, 1.13, 8.05], [-0.74, 8.27, 9.21], [4.24, 6.38, 9.18], [1.95, 6.17, 9.34], [-0.46, 2.19, 9.49], [-1.44, 4.14, 9.43], [1.44, 8.33, 9.51], [6.37, 6.11, 9.61], [3.9, 2.1, 9.85], [1.64, 1.95, 9.81], [6.57, 0.08, 9.87], [-1.29, 7.15, 11.17], [6.37, 3.15, 11.22], [3.95, 5.44, 11.19], [-0.45, 5.08, 11.31], [1.68, 5.51, 11.41], [7.56, 1.33, 11.38], [1.97, 3.37, 11.47], [0.81, 7.6, 11.56], [0.82, 0.75, 11.57], [4.25, 3.29, 11.62], [3.79, 8.36, 12.89], [7.19, 4.32, 12.97], [-2.25, 6.5, 12.98], [3.66, 1.77, 13.13], [4.43, 6.27, 13.21], [1.48, 2.09, 13.21], [-0.7, 2.41, 13.3], [2.25, 6.04, 13.45], [1.67, 8.22, 13.45], [5.08, 4.18, 13.53], [7.59, 0.91, 14.78], [2.12, 3.41, 14.86], [-0.83, 4.95, 14.87], [0.97, 0.82, 14.95], [-1.67, 7.04, 15.02], [4.24, 2.86, 15.02], [0.45, 7.46, 15.1], [4.94, 7.13, 15.18], [5.46, 1.05, 15.19], [1.28, 5.36, 15.26], [5.21, 4.09, 16.51], [1.28, 2.23, 16.59], [7.9, 2.05, 16.6], [2.51, 6.41, 16.75], [4.43, -0.0, 16.83], [-1.48, 4.18, 16.83], [3.4, 1.95, 16.92], [-1.98, 6.31, 17.07], [4.63, 6.13, 17.07], [0.7, 4.27, 17.15], [4.63, 3.0, 18.4], [0.45, 7.31, 18.48], [0.97, 1.23, 18.49], [5.46, 0.9, 18.57], [7.59, 1.32, 18.64], [1.67, 5.5, 18.64], [4.94, 7.54, 18.72], [6.74, 3.41, 18.8], [3.79, 4.95, 18.81], [-1.67, 7.45, 18.88], [0.82, 4.18, 20.19], [4.25, 0.14, 20.21], [3.69, 2.34, 20.29], [6.6, 5.96, 20.43], [1.49, 2.09, 20.46], [4.42, 6.27, 20.44], [2.25, 6.6, 20.59], [8.16, 1.83, 20.75], [-1.29, 4.04, 20.67], [-0.82, 8.36, 20.84], [1.68, 5.09, 22.06], [5.04, 7.56, 22.24], [5.08, 0.76, 22.18], [3.93, 5.0, 22.22], [4.27, 2.88, 22.34], [-1.7, 7.06, 22.31], [6.41, 3.27, 22.44], [2.01, 2.94, 22.49], [-0.45, 5.27, 22.48], [7.21, 1.18, 22.58], [-0.82, 8.32, 23.87], [4.2, 6.39, 23.88], [2.0, 6.23, 23.89], [-0.42, 2.17, 24.11], [-1.36, 4.18, 24.03], [1.38, 8.27, 24.0], [6.3, 5.95, 24.3], [3.98, 2.14, 24.46], [1.71, 1.99, 24.34], [6.48, 0.13, 24.63], [2.56, 2.66, 35.6], [0.91, 3.12, 33.22], [2.55, 2.65, 30.78], [1.72, 3.89, 28.23], [3.77, 3.36, 25.95], [1.57, 5.44, 35.6], [-0.08, 5.9, 33.22], [1.56, 5.44, 30.78], [-0.36, 5.92, 27.98], [1.54, 5.51, 25.59], [0.58, 8.23, 35.6], [1.89, 0.33, 33.22], [0.58, 8.22, 30.78], [1.16, 1.24, 28.01], [3.31, 0.12, 27.17], [-0.73, 3.59, 35.6], [6.49, 4.04, 33.22], [-0.74, 3.58, 30.78], [6.42, 3.95, 28.31], [-0.34, 3.29, 26.71], [-1.71, 6.37, 35.6], [5.51, 6.83, 33.22], [-1.72, 6.37, 30.78], [5.84, 7.23, 28.31], [-1.49, 7.24, 25.27], [0.26, 0.8, 35.6], [7.48, 1.26, 33.22], [0.25, 0.79, 30.78], [7.11, 1.22, 28.41], [7.99, 0.91, 25.45], [5.84, 1.73, 35.6], [4.19, 2.19, 33.22], [5.83, 1.72, 30.78], [4.25, 2.2, 28.58], [5.62, 1.83, 25.57], [4.85, 4.51, 35.6], [3.21, 4.97, 33.22], [4.85, 4.51, 30.78], [3.85, 5.37, 28.02], [5.92, 5.44, 26.13], [3.87, 7.3, 35.6], [2.22, 7.76, 33.22], [3.86, 7.29, 30.78], [2.13, 7.39, 28.72], [3.34, 7.73, 26.4]], "relaxed_positions_A": [[1.67, 4.94, 7.67], [5.23, 7.74, 7.6], [4.97, 0.75, 7.6], [3.8, 4.96, 7.68], [4.21, 2.81, 7.86], [-1.71, 7.02, 7.89], [6.28, 3.16, 7.99], [1.95, 2.93, 7.94], [-0.44, 5.33, 7.77], [7.05, 1.13, 8.05], [-0.74, 8.27, 9.21], [4.24, 6.38, 9.18], [1.95, 6.17, 9.34], [-0.46, 2.19, 9.49], [-1.44, 4.14, 9.43], [1.44, 8.33, 9.51], [6.37, 6.11, 9.61], [3.9, 2.1, 9.85], [1.64, 1.95, 9.81], [6.57, 0.08, 9.87], [-1.29, 7.15, 11.17], [6.37, 3.15, 11.22], [3.95, 5.44, 11.19], [-0.45, 5.08, 11.31], [1.68, 5.51, 11.41], [7.56, 1.33, 11.38], [1.97, 3.37, 11.47], [0.81, 7.6, 11.56], [0.82, 0.75, 11.57], [4.25, 3.29, 11.62], [3.79, 8.36, 12.89], [7.19, 4.32, 12.97], [-2.25, 6.5, 12.98], [3.66, 1.77, 13.13], [4.43, 6.27, 13.21], [1.48, 2.09, 13.21], [-0.7, 2.41, 13.3], [2.25, 6.04, 13.45], [1.67, 8.22, 13.45], [5.08, 4.18, 13.53], [7.59, 0.91, 14.78], [2.12, 3.41, 14.86], [-0.83, 4.95, 14.87], [0.97, 0.82, 14.95], [-1.67, 7.04, 15.02], [4.24, 2.86, 15.02], [0.45, 7.46, 15.1], [4.94, 7.13, 15.18], [5.46, 1.05, 15.19], [1.28, 5.36, 15.26], [5.21, 4.09, 16.51], [1.28, 2.23, 16.59], [7.9, 2.05, 16.6], [2.51, 6.41, 16.75], [4.43, 0.0, 16.83], [-1.48, 4.18, 16.83], [3.4, 1.95, 16.92], [-1.98, 6.31, 17.07], [4.63, 6.13, 17.07], [0.7, 4.27, 17.15], [4.63, 3.0, 18.4], [0.45, 7.31, 18.48], [0.97, 1.23, 18.49], [5.46, 0.9, 18.57], [7.59, 1.32, 18.64], [1.67, 5.5, 18.64], [4.94, 7.54, 18.72], [6.74, 3.41, 18.8], [3.79, 4.95, 18.81], [-1.67, 7.45, 18.88], [0.84, 4.16, 20.13], [4.23, 0.14, 20.21], [3.67, 2.32, 20.23], [6.61, 5.95, 20.38], [1.49, 2.08, 20.46], [4.43, 6.27, 20.44], [2.26, 6.6, 20.53], [8.16, 1.84, 20.7], [-1.27, 4.04, 20.67], [-0.84, 8.35, 20.78], [1.71, 5.09, 22.03], [5.05, 7.57, 22.15], [5.06, 0.78, 22.11], [3.94, 5.0, 22.16], [4.26, 2.88, 22.3], [-1.7, 7.02, 22.29], [6.41, 3.27, 22.36], [2.03, 2.94, 22.41], [-0.43, 5.24, 22.39], [7.19, 1.17, 22.53], [-0.78, 8.31, 23.77], [4.21, 6.43, 23.8], [2.02, 6.31, 23.74], [-0.4, 2.17, 23.95], [-1.35, 4.16, 23.96], [1.4, 8.32, 23.97], [6.33, 5.97, 24.14], [3.96, 2.15, 24.34], [1.72, 1.97, 24.26], [6.52, 0.14, 24.48], [2.47, 2.62, 35.52], [0.82, 3.08, 33.14], [2.46, 2.61, 30.71], [1.79, 4.02, 28.17], [3.69, 3.47, 25.81], [1.48, 5.4, 35.52], [-0.16, 5.86, 33.14], [1.47, 5.4, 30.71], [-0.39, 5.94, 28.05], [1.56, 5.57, 25.5], [0.5, 8.19, 35.52], [1.81, 0.29, 33.14], [0.49, 8.18, 30.71], [1.15, 1.39, 28.05], [3.13, 0.07, 27.09], [-0.82, 3.54, 35.52], [6.4, 4.0, 33.14], [-0.82, 3.54, 30.71], [6.39, 3.93, 28.22], [-0.28, 3.34, 26.69], [-1.8, 6.33, 35.52], [5.42, 6.79, 33.14], [-1.81, 6.33, 30.71], [5.87, 7.33, 28.17], [-1.47, 7.24, 25.19], [0.17, 0.76, 35.52], [7.39, 1.22, 33.14], [0.16, 0.75, 30.71], [7.12, 1.27, 28.36], [7.96, 1.02, 25.36], [5.75, 1.69, 35.52], [4.1, 2.15, 33.14], [5.74, 1.68, 30.71], [4.2, 2.16, 28.45], [5.5, 1.92, 25.62], [4.77, 4.47, 35.52], [3.12, 4.93, 33.14], [4.76, 4.47, 30.71], [3.94, 5.42, 28.0], [5.93, 5.45, 26.01], [3.78, 7.26, 35.52], [2.13, 7.72, 33.14], [3.77, 7.25, 30.71], [2.09, 7.45, 28.57], [3.37, 7.77, 26.29]], "largest_force_eV_per_A": 0.054}, "notes_on_the_results": {"known_limit": "Against measurements of liquid metals on crystals with a gap, this method's works of separation did worse than predicting no change. They are those of ideal, clean faces, and can be many times the measured ones, above all on diamond, SiC and nitrides. Where our DFT code holds a lanthanide's 4f shell in the core, it uses pslibrary's PAW files with an added f projector. That projector was set by agreement with VASP, so a repeat in VASP isn't wholly independent. ", "warnings": ["The slab of Lu₂O₃ carries a field, by which its levels are put 0.28 eV lower at the interface than in its middle. The values are less sure for that.", "The joined cell has rearranged, moving an atom of Li in Li by 1.6 Å, and another search could end elsewhere."]}, "run_times": ["structure search with the learned potential PET-MAD and D3 (145 atoms): 389 s on 16 vCPUs (AMD EPYC).", "r²SCAN+rVV10 potentials and edges of a bulk crystal in our DFT code (40 atoms): 13 s on 16 vCPUs (AMD EPYC).", "HSE06 band edges of a bulk crystal in our DFT code (40 atoms): 102 s on 60 vCPUs (AMD EPYC).", "r²SCAN+rVV10 relaxation of a slab in our DFT code, 5 runs (100 to 145 atoms): 168 to 3,641 s each on 16 vCPUs (AMD EPYC, Intel Xeon).", "r²SCAN+rVV10 single point of a slab in our DFT code, 5 runs (45 to 145 atoms): 107 to 2,242 s each on 16 vCPUs (AMD EPYC, Intel Xeon).", "r²SCAN+rVV10 relaxation of a slab in our DFT code (45 atoms): 18 s on 16 vCPUs (Intel Xeon)."]}